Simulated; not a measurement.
{"material": "R-3m NaTmS₂(10-14) on F-43m ThNiSn(110)", "family": "junctions of semiconductors and insulators", "design": {"substrate": "ThNiSn", "film": "NaTmS2", "fit": 1}, "method": "One abrupt interface between two stoichiometric slabs in vacuum, at 0 K, with the film strained to the substrate. Indices are on the axes of each space group's standard setting. Each crystal was relaxed beforehand in r²SCAN+rVV10 in VASP. The learned potential PET-MAD ranked its faces and endings, and with D3 chose the arrangement, and but for magnetic metals and some other magnets set the film's thinning and inner displacements and each slab's far face, which DFT holds as they are. r²SCAN+rVV10 in our DFT code (PAW, 480 eV, dipole correction) relaxed up to 6 Å on each side of the interface, and the same atoms of each slab alone, for up to three pairs of endings. The values are those of the pair with the highest work of separation less the cost of its two cuts, which is the potential's less what the bare slabs gain in DFT. Band edges are those of the unstrained bulk crystals in HSE06, plus any spin–orbit shift from r²SCAN in VASP, lined up by the atoms' potentials in each slab's middle, and followed to the interface along any field there.", "check_against_measurements": {"summary": "The valence offsets were compared with published measurements on 103 pairs, whatever face was measured, and the conduction offsets on 40, many of them derived from measured gaps. They were 0.91 and 0.93 eV off (root mean square). Half of the valence offsets were within 0.38 eV, but 19 missed by over 1 eV, and the worst by 3.9 eV. Sorted afterwards, those with a face that is said to be made neutral by a partly filled plane, or with a warning of a field, did no better than predicting no change, and those with a gap of over 6 eV were about 1.2 eV off. The work and the dipole are unchecked. About a fifth of the library was added after this comparison: most of its magnets, ordered alloys and semimetals, every crystal of over 24 atoms, and those with Pr, Nd or a noble gas.", "properties": {"valence offset": {"bar": "missed, with a mean error in a change of 0.92 eV, against a bar of 0.35 and 1.76 for predicting no change", "least_change_taken_as_resolved": "0.95 eV"}, "conduction offset": {"bar": "missed, with a mean error in a change of 0.70 eV, against a bar of 0.35 and 1.42 for predicting no change", "least_change_taken_as_resolved": "0.95 eV"}}}, "known_limit": "Where our DFT code holds a lanthanide's 4f shell in the core, it uses pslibrary's PAW files with an added f projector. That projector was set by agreement with VASP, so a repeat in VASP isn't wholly independent. Our DFT code often warns that a k-mesh, which is shifted off Γ, lacks the crystal's symmetry. For 107 bulk crystals with that warning, the HSE06 gaps were within 0.1 eV of VASP's. Its effect on the slabs is untested.", "warnings": ["The 4f electrons of Tm are held in the core, as for a trivalent atom, by pslibrary's PAW files with an added f projector that was set by agreement with VASP.", "Nothing tests how far the two crystals would react in time, or whether this interface could be grown. Other faces, endings or oxygen contents can give very different values."], "caution": "Some of these results are doubtful; see the notes after them.", "substrate": {"formula": "ThNiSn", "space_group": "F-43m", "lattice_lengths_A": [6.542, 6.542, 6.542], "face": "(110)", "cells_in_the_ending": 1, "outer_planes_before_relaxing": "ThNiSn, ThNiSn at 2.3 Å", "on_the_relaxed_bare_face": "each element's outermost atom lies at a depth of 0.0 Å for Sn, 0.1 Å for Th and 0.3 Å for Ni", "hse06_gap_eV": 0.23, "r2scan_rvv10_gap_without_spin_orbit_coupling_eV": 0.43, "spin_orbit_coupling_included": true, "bare_ionisation_energy_eV": 3.72, "bare_electron_affinity_eV": 3.49}, "film": {"formula": "NaTmS2", "space_group": "R-3m", "lattice_lengths_A": [3.896, 3.896, 19.649], "face": "(10-14)", "cells_in_the_ending": 1, "outer_planes_before_relaxing": "NaTmS₂, NaTmS₂ at 2.9 Å", "on_the_relaxed_bare_face": "each element's outermost atom lies at a depth of 0.0 Å for S, 0.1 Å for Na and 0.3 Å for Tm", "note": "The lattice lengths are the unstrained crystal's, and the bare levels the strained film's.", "hse06_gap_eV": 3.17, "r2scan_rvv10_gap_without_spin_orbit_coupling_eV": 2.67, "spin_orbit_coupling_included": true, "bare_ionisation_energy_eV": 5.75, "bare_electron_affinity_eV": 2.58}, "fit": "3 cells of NaTmS₂(10-14) on 3 of ThNiSn(110), with [20-2-1] along [1-1-2], in 90.8 Å² and 174 atoms; the film is strained by +0.8% and −3.0% in the plane and +0.6% along its normal", "values": {"valence_offset_eV": -2.35, "conduction_offset_eV": 0.58, "work_of_separation_J_per_m2": 0.88, "shortest_distance_across_A": 2.91, "interface_dipole_eV": -0.32, "alignment": "straddling (type I), with the lower conduction edge in ThNiSn and the higher valence edge in ThNiSn"}, "standard_errors": {}, "definitions": {"valence_offset_eV": "The film's valence edge less the substrate's.", "conduction_offset_eV": "The film's conduction edge less the substrate's.", "work_of_separation_J_per_m2": "The energy to part the interface into two relaxed slabs, with the film still strained.", "shortest_distance_across_A": "The shortest distance between an atom of the substrate and one of the film.", "interface_dipole_eV": "How far joining raises the film's levels against the substrate's, from where a common vacuum level puts them."}, "search": ["the learned potential PET-MAD, with D3's dispersion, relaxed 32 placings, and has a work of separation of 0.96 J/m² for this one", "ThNiSn ends, before relaxing and in one cell of its face, in ThNiSn, ThNiSn at 2.3 Å", "NaTmS₂ ends, before relaxing and in one cell of its face, in NaTmS₂, NaTmS₂ at 2.9 Å", "the potential has no spin, and was given Y in place of Tm"], "other_endings": [], "bonding": "shortest distance across 2.91 Å (S–Th, the film's atom first); contacts within 1.17 times their covalent radii and 0.7 Å of both atoms' shortest: S–Th 3.3 per nm² at 2.91–2.99 Å, Tm–Ni 1.1 per nm² at 3.09 Å, Tm–Sn 2.2 per nm² at 3.11–3.79 Å, Na–Sn 2.2 per nm² at 3.30–3.32 Å, Tm–Th 1.1 per nm² at 3.65 Å", "structure": {"cell_A": [[4.626, 6.542, 0.0], [-9.252, 6.542, 0.0], [0.0, 0.0, 56.0]], "symbols": "Th Ni Sn Th Ni Sn Th Ni Sn Th Ni Sn Th Ni Sn Th Ni Sn Th Ni Sn Th Ni Sn Th Ni Sn Th Ni Sn Th Ni Sn Th Ni Sn Th Ni Sn Th Ni Sn Th Ni Sn Th Ni Sn Th Ni Sn Th Ni Sn Th Ni Sn Th Ni Sn Th Ni Sn Th Ni Sn Th Ni Sn Th Ni Sn Th Ni Sn Th Ni Sn Th Ni Sn Th Ni Sn Th Ni Sn Th Ni Sn S Na Tm S S Na Tm S S Na Tm S S Na Tm S S Na Tm S S Na Tm S S Na Tm S S Na Tm S S Na Tm S S Na Tm S S Na Tm S S Na Tm S S Na Tm S S Na Tm S S Na Tm S S Na Tm S S Na Tm S S Na Tm S S Na Tm S S Na Tm S S Na Tm S", "substrate_atoms": 90, "positions_from_the_learned_potential_A": [[-2.32, 9.89, 7.6], [-4.63, 8.15, 7.74], [-2.32, 6.66, 7.49], [-4.63, 6.57, 9.82], [-2.32, 11.43, 9.84], [-4.63, 3.31, 9.86], [-2.31, 9.81, 12.16], [-0.0, 8.18, 12.16], [-2.31, 6.54, 12.16], [-4.63, 13.08, 14.48], [-2.31, 11.45, 14.48], [-4.63, 9.81, 14.48], [-2.31, 9.81, 16.79], [-4.63, 8.18, 16.79], [-2.31, 6.54, 16.79], [-4.63, 6.54, 19.1], [-2.31, 11.45, 19.1], [-4.63, 9.81, 19.1], [-2.31, 9.81, 21.42], [-4.63, 8.18, 21.42], [-2.31, 6.54, 21.42], [-4.63, 6.54, 23.73], [-6.94, 4.91, 23.73], [-4.63, 9.81, 23.73], [-2.29, 9.82, 26.06], [-4.61, 8.14, 26.05], [-2.28, 6.55, 26.02], [-4.53, 6.55, 28.33], [-2.35, 11.38, 28.11], [-4.67, 9.94, 28.27], [2.31, 3.35, 7.6], [-0.0, 1.61, 7.74], [-6.95, 6.66, 7.49], [-0.0, 0.03, 9.82], [2.31, 4.89, 9.84], [-4.63, 9.85, 9.86], [2.31, 3.27, 12.16], [-4.63, 8.18, 12.16], [-6.94, 6.54, 12.16], [0.0, 6.54, 14.48], [2.31, 4.91, 14.48], [-0.0, 3.27, 14.48], [2.31, 3.27, 16.79], [-0.0, 1.64, 16.79], [-6.94, 6.54, 16.79], [0.0, 0.0, 19.1], [2.31, 4.91, 19.1], [-0.0, 3.27, 19.1], [-6.94, 9.81, 21.42], [0.0, 1.64, 21.42], [-6.94, 6.54, 21.42], [0.0, 0.0, 23.73], [2.31, 4.91, 23.73], [-0.0, 3.27, 23.73], [2.31, 3.29, 26.03], [-0.0, 1.59, 26.1], [-6.94, 6.57, 26.06], [-9.2, 6.6, 28.44], [2.3, 4.88, 28.11], [-0.03, 3.31, 28.28], [-2.32, 3.35, 7.6], [-0.0, 8.15, 7.74], [2.31, 6.66, 7.49], [-0.0, 6.57, 9.82], [-2.32, 4.89, 9.84], [0.0, 3.31, 9.86], [-2.31, 3.27, 12.16], [-0.0, 1.64, 12.16], [2.31, 6.54, 12.16], [-4.63, 6.54, 14.48], [-2.31, 4.91, 14.48], [-4.63, 3.27, 14.48], [-2.31, 3.27, 16.79], [0.0, 8.18, 16.79], [2.31, 6.54, 16.79], [-0.0, 6.54, 19.1], [-2.31, 4.91, 19.1], [-4.63, 3.27, 19.1], [-2.31, 3.27, 21.42], [0.0, 8.18, 21.42], [2.31, 6.54, 21.42], [-0.0, 6.54, 23.73], [-2.31, 4.91, 23.73], [-4.63, 3.27, 23.73], [-2.35, 3.25, 26.03], [0.01, 8.13, 26.07], [2.3, 6.57, 26.09], [-0.07, 6.48, 28.5], [-2.39, 4.91, 28.16], [-0.02, 9.83, 28.39], [0.18, 6.08, 48.51], [-2.56, 5.48, 48.37], [-0.32, 8.65, 48.2], [-2.27, 2.62, 48.29], [-0.24, 8.77, 45.55], [0.1, 5.97, 45.55], [-2.19, 2.73, 45.55], [0.45, 3.2, 45.45], [-2.16, 2.75, 42.78], [-0.31, 8.68, 42.68], [-2.62, 5.41, 42.69], [-0.0, 5.88, 42.59], [-2.59, 5.41, 39.98], [-2.28, 2.62, 39.89], [0.03, 5.89, 39.89], [2.65, 6.37, 39.79], [0.07, 5.89, 37.18], [-2.71, 5.28, 37.09], [-0.4, 8.55, 37.09], [-2.4, 2.49, 36.99], [-0.4, 8.59, 34.31], [-0.07, 5.8, 34.25], [-2.35, 2.54, 34.24], [0.3, 2.99, 34.15], [-2.29, 2.42, 31.54], [-0.56, 8.59, 31.52], [-2.78, 5.0, 31.19], [-0.15, 5.83, 31.27], [-5.99, 10.45, 48.51], [0.53, 3.3, 48.37], [2.77, 6.47, 48.2], [-8.44, 6.98, 48.29], [2.85, 6.58, 45.55], [-6.07, 10.33, 45.55], [-8.36, 7.09, 45.55], [-5.71, 7.56, 45.45], [-8.32, 7.11, 42.78], [2.78, 6.5, 42.68], [0.46, 3.23, 42.69], [-6.17, 10.25, 42.59], [0.5, 3.23, 39.98], [-8.45, 6.98, 39.89], [-6.14, 10.25, 39.89], [-3.52, 10.73, 39.79], [-6.1, 10.25, 37.18], [0.37, 3.1, 37.09], [2.69, 6.37, 37.09], [-8.57, 6.85, 36.99], [2.69, 6.4, 34.35], [-6.23, 10.17, 34.33], [-8.56, 6.86, 34.27], [-5.87, 7.38, 34.28], [-8.5, 6.93, 31.31], [2.57, 6.22, 31.64], [0.38, 3.13, 31.39], [-6.27, 10.08, 31.54], [-2.9, 8.27, 48.51], [-5.64, 7.66, 48.37], [-3.4, 10.83, 48.2], [-5.35, 4.8, 48.29], [-3.32, 10.95, 45.55], [-2.99, 8.15, 45.55], [-5.27, 4.91, 45.55], [-2.63, 5.38, 45.45], [-5.24, 4.93, 42.78], [-3.39, 10.86, 42.68], [-5.71, 7.59, 42.69], [-3.09, 8.07, 42.59], [-5.67, 7.59, 39.98], [-5.36, 4.8, 39.89], [-3.05, 8.07, 39.89], [-0.43, 8.55, 39.79], [-3.02, 8.07, 37.18], [-5.79, 7.46, 37.09], [-3.48, 10.73, 37.09], [-5.49, 4.67, 36.99], [-3.46, 10.75, 34.28], [-3.1, 7.95, 34.35], [-5.43, 4.7, 34.25], [-2.79, 5.2, 34.02], [-5.47, 4.85, 31.45], [-3.51, 10.56, 31.33], [-5.83, 7.52, 31.67], [-3.32, 7.67, 30.75]], "relaxed_positions_A": [[-2.32, 9.89, 7.6], [-4.63, 8.15, 7.74], [-2.32, 6.66, 7.49], [-4.63, 6.57, 9.82], [-2.32, 11.43, 9.84], [-4.63, 3.31, 9.86], [-2.31, 9.81, 12.16], [0.0, 8.18, 12.16], [-2.31, 6.54, 12.16], [-4.63, 13.08, 14.48], [-2.31, 11.45, 14.48], [-4.63, 9.81, 14.48], [-2.31, 9.81, 16.79], [-4.63, 8.18, 16.79], [-2.31, 6.54, 16.79], [-4.63, 6.54, 19.1], [-2.31, 11.45, 19.1], [-4.63, 9.81, 19.1], [-2.31, 9.81, 21.42], [-4.63, 8.18, 21.42], [-2.31, 6.54, 21.42], [-4.63, 6.54, 23.73], [-6.94, 4.91, 23.73], [-4.63, 9.81, 23.73], [-2.25, 9.82, 26.03], [-4.61, 8.14, 26.1], [-2.29, 6.57, 26.02], [-4.56, 6.52, 28.35], [-2.36, 11.44, 28.06], [-4.63, 10.04, 28.16], [2.31, 3.35, 7.6], [-0.0, 1.61, 7.74], [-6.95, 6.66, 7.49], [-0.0, 0.03, 9.82], [2.31, 4.89, 9.84], [-4.63, 9.85, 9.86], [2.31, 3.27, 12.16], [-4.63, 8.18, 12.16], [-6.94, 6.54, 12.16], [0.0, 6.54, 14.48], [2.31, 4.91, 14.48], [0.0, 3.27, 14.48], [2.31, 3.27, 16.79], [0.0, 1.64, 16.79], [-6.94, 6.54, 16.79], [0.0, 0.0, 19.1], [2.31, 4.91, 19.1], [0.0, 3.27, 19.1], [-6.94, 9.81, 21.42], [0.0, 1.64, 21.42], [-6.94, 6.54, 21.42], [0.0, 0.0, 23.73], [2.31, 4.91, 23.73], [0.0, 3.27, 23.73], [2.3, 3.29, 26.01], [0.0, 1.59, 26.09], [-6.95, 6.58, 26.05], [-9.2, 6.65, 28.46], [2.37, 4.92, 28.09], [0.0, 3.33, 28.29], [-2.32, 3.35, 7.6], [-0.0, 8.15, 7.74], [2.31, 6.66, 7.49], [-0.0, 6.57, 9.82], [-2.32, 4.89, 9.84], [0.0, 3.31, 9.86], [-2.31, 3.27, 12.16], [0.0, 1.64, 12.16], [2.31, 6.54, 12.16], [-4.63, 6.54, 14.48], [-2.31, 4.91, 14.48], [-4.63, 3.27, 14.48], [-2.31, 3.27, 16.79], [0.0, 8.18, 16.79], [2.31, 6.54, 16.79], [0.0, 6.54, 19.1], [-2.31, 4.91, 19.1], [-4.63, 3.27, 19.1], [-2.31, 3.27, 21.42], [0.0, 8.18, 21.42], [2.31, 6.54, 21.42], [0.0, 6.54, 23.73], [-2.31, 4.91, 23.73], [-4.63, 3.27, 23.73], [-2.33, 3.28, 26.04], [0.02, 8.11, 26.08], [2.32, 6.58, 26.08], [-0.06, 6.5, 28.45], [-2.4, 4.95, 28.14], [-0.01, 9.81, 28.39], [0.16, 6.14, 48.4], [-2.57, 5.54, 48.26], [-0.33, 8.71, 48.09], [-2.28, 2.68, 48.18], [-0.25, 8.83, 45.44], [0.08, 6.03, 45.44], [-2.21, 2.79, 45.44], [0.44, 3.26, 45.34], [-2.17, 2.81, 42.67], [-0.33, 8.74, 42.58], [-2.64, 5.47, 42.58], [-0.02, 5.95, 42.48], [-2.6, 5.47, 39.87], [-2.3, 2.68, 39.78], [0.02, 5.95, 39.78], [2.64, 6.43, 39.68], [0.05, 5.95, 37.07], [-2.73, 5.34, 36.98], [-0.41, 8.61, 36.98], [-2.42, 2.55, 36.89], [-0.41, 8.64, 34.27], [-0.1, 5.82, 34.17], [-2.38, 2.58, 34.16], [0.24, 2.99, 34.1], [-2.32, 2.49, 31.52], [-0.59, 8.61, 31.42], [-2.83, 5.05, 31.2], [-0.22, 5.79, 31.27], [-6.0, 10.51, 48.4], [0.51, 3.36, 48.26], [2.75, 6.53, 48.09], [-8.45, 7.04, 48.18], [2.83, 6.65, 45.44], [-6.09, 10.39, 45.44], [-8.37, 7.15, 45.44], [-5.73, 7.62, 45.34], [-8.34, 7.17, 42.67], [2.76, 6.56, 42.58], [0.44, 3.29, 42.58], [-6.19, 10.31, 42.48], [0.48, 3.29, 39.87], [-8.47, 7.04, 39.78], [-6.15, 10.31, 39.78], [-3.53, 10.79, 39.68], [-6.12, 10.32, 37.07], [0.36, 3.16, 36.98], [2.67, 6.43, 36.98], [-8.59, 6.91, 36.89], [2.68, 6.46, 34.31], [-6.26, 10.2, 34.26], [-8.6, 6.91, 34.2], [-5.93, 7.37, 34.21], [-8.55, 6.96, 31.36], [2.52, 6.23, 31.57], [0.31, 3.14, 31.37], [-6.36, 10.04, 31.51], [-2.92, 8.33, 48.4], [-5.66, 7.73, 48.26], [-3.42, 10.89, 48.09], [-5.37, 4.86, 48.18], [-3.34, 11.01, 45.44], [-3.0, 8.21, 45.44], [-5.29, 4.97, 45.44], [-2.65, 5.44, 45.34], [-5.26, 4.99, 42.67], [-3.41, 10.92, 42.58], [-5.72, 7.65, 42.58], [-3.1, 8.13, 42.48], [-5.69, 7.65, 39.87], [-5.38, 4.86, 39.78], [-3.07, 8.13, 39.78], [-0.45, 8.61, 39.68], [-3.03, 8.13, 37.07], [-5.81, 7.52, 36.98], [-3.5, 10.79, 36.98], [-5.5, 4.73, 36.89], [-3.48, 10.82, 34.26], [-3.14, 7.98, 34.19], [-5.46, 4.73, 34.17], [-2.84, 5.2, 33.98], [-5.51, 4.88, 31.46], [-3.58, 10.57, 31.26], [-5.93, 7.52, 31.65], [-3.43, 7.68, 30.82]], "largest_force_eV_per_A": 0.045}, "notes_on_the_results": {"warnings": ["Alone, the slab of ThNiSn has states deep in its gap, as a face that isn't fully reconstructed does. Its bare levels, the dipole and the work may therefore be far from a real surface's, and so may the line-up where the crystals hardly bond.", "The joined cell has next to no gap in r²SCAN, so the offsets depend on how the states there are filled."]}, "run_times": ["structure search with the learned potential PET-MAD and D3 (174 atoms): 176 s on 16 vCPUs (AMD EPYC).", "r²SCAN+rVV10 potentials and edges of a bulk crystal in our DFT code, 2 runs (3 to 4 atoms): 6 to 8 s each on 16 vCPUs (AMD EPYC, Intel Xeon).", "HSE06 band edges of a bulk crystal in our DFT code (3 atoms): 14 s on 16 vCPUs (AMD EPYC).", "HSE06 band edges of a bulk crystal in our DFT code (4 atoms): 19 s on 16 vCPUs (AMD EPYC).", "r²SCAN+rVV10 relaxation of a slab in our DFT code, 3 runs (84 to 174 atoms): 87 to 775 s each on 16 vCPUs (AMD EPYC, Intel Xeon).", "r²SCAN+rVV10 single point of a slab in our DFT code, 3 runs (84 to 174 atoms): 47 to 416 s each on 16 vCPUs (AMD EPYC)."]}